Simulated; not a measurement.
{"material": "Pbam Ru₅Si₃(010) on Pnna BiNbO₄(100)", "family": "metals on semiconductors and insulators", "design": {"substrate": "BiNbO4", "film": "Ru5Si3", "fit": 1}, "method": "One abrupt interface between two stoichiometric slabs in vacuum, at 0 K, with the film strained to the substrate. Indices are on the axes of each space group's standard setting. Each crystal was relaxed beforehand in r²SCAN+rVV10 in VASP. The learned potential PET-MAD ranked its faces and endings, and with D3 chose the arrangement, and but for magnetic metals and some other magnets set the film's thinning and inner displacements and each slab's far face, which DFT holds as they are. r²SCAN+rVV10 in our DFT code (PAW, 480 eV, dipole correction) relaxed up to 6 Å on each side of the interface, and the same atoms of each slab alone, for up to three pairs of endings. The values are those of the pair with the highest work of separation less the cost of its two cuts, which is the potential's less what the bare slabs gain in DFT. Band edges are those of the unstrained bulk crystals in HSE06, plus any spin–orbit shift from r²SCAN in VASP, lined up by the atoms' potentials in each slab's middle, and followed to the interface along any field there.", "check_against_measurements": {"summary": "The barriers were compared with published measurements on 249 pairs, whatever face was measured and with a pair's two barriers related by its measured gap, and were 0.45 eV off for electrons and 0.53 for holes (root mean square), with the largest misses on wide gaps. Their differences between two substrates under one metal beat predicting none, though for electrons only narrowly without the gaps of over 5 eV, but those between two metals on one substrate didn't: they were 0.44 eV off against 0.38, though 70% of those measured at 0.2 eV or more had the right sign. The works were compared with those of 62 pairs, mostly from liquid drops on ceramics or glass and then raised by 28% (the median by which the solid metals' calculated surface energies exceed their liquids' measured surface tensions), and were 0.76 J/m² too high on average, most of all on nitrides, SiC and diamond, and their differences were worse than predicting none (1.04 against 0.54 J/m²). The dipole is unchecked. Where two metals' barriers were calculated to differ by 0.65 eV or more, the measured difference was typically a third of that, so a ranking of metals is the calculation's, and may not hold in real contacts. The 25 electron barriers that were calculated at 0.6 eV or less, with 1.5 eV or more for holes, were 0.5 eV too low on average. About a fifth of the library was added after this comparison: most of its magnets, ordered alloys and semimetals, every crystal of over 24 atoms, and those with Pr, Nd or a noble gas. Eleven electron barriers with those metals, seven of them Cr's, were then 0.77 eV off, or 0.43 without Cr on BN, which was 2.2 eV too low. Three more were stopped unfinished.", "properties": {"electron barrier": {"bar": "missed, with an error in a change of substrate of 0.63 eV, against a bar of 0.40 and 1.31 for predicting no change", "least_change_taken_as_resolved": "0.65 eV"}, "hole barrier": {"bar": "missed, with an error in a change of substrate of 0.80 eV, against a bar of 0.40 and 1.71 for predicting no change", "least_change_taken_as_resolved": "0.8 eV"}}, "failed": {"a barrier's change between two metals on one substrate": "an error of 0.44 eV, against a bar of 0.40 and 0.38 for predicting no change", "work of separation": "an error in a change of 1.04 J/m², against a bar of 0.45 and 0.54 for predicting no change"}}, "warnings": ["Nothing tests how far the two crystals would react in time, or whether this interface could be grown. Other faces, endings or oxygen contents can give very different values."], "caution": "Some of these results are doubtful; see the notes after them.", "substrate": {"formula": "BiNbO4", "space_group": "Pnna", "lattice_lengths_A": [5.681, 11.672, 4.98], "face": "(100)", "cells_in_the_ending": 1, "outer_planes_before_relaxing": "O₂, NbO₂ at 0.3 Å, Bi₂ at 1.0 Å, NbO₂ at 1.6 Å", "on_the_relaxed_bare_face": "each element's outermost atom lies at a depth of 0.0 Å for O, 0.3 Å for Bi and 1.2 Å for Nb", "hse06_gap_eV": 4.14, "r2scan_rvv10_gap_without_spin_orbit_coupling_eV": 3.42, "spin_orbit_coupling_included": true, "bare_ionisation_energy_eV": 7.23, "bare_electron_affinity_eV": 3.08}, "film": {"formula": "Ru5Si3", "space_group": "Pbam", "lattice_lengths_A": [5.232, 9.775, 4.016], "face": "(010)", "cells_in_the_ending": 1, "outer_planes_before_relaxing": "RuSi, RuSi at 1.2 Å, Ru at 2.2 Å, Ru at 2.7 Å", "on_the_relaxed_bare_face": "each element's outermost atom lies at a depth of 0.0 Å for Si and 0.2 Å for Ru", "note": "The lattice lengths are the unstrained crystal's, and the bare levels the strained film's.", "bare_work_function_eV": 4.59}, "fit": "3 cells of Ru₅Si₃(010) on 1 of BiNbO₄(100), with [100] along [001], in 58.1 Å² and 156 atoms; the film is strained by −3.1% and −4.8% in the plane and +4.7% along its normal", "values": {"electron_barrier_eV": 0.93, "hole_barrier_eV": 3.22, "work_of_separation_J_per_m2": 1.91, "shortest_distance_across_A": 1.66, "interface_dipole_eV": 0.58}, "standard_errors": {}, "definitions": {"electron_barrier_eV": "The substrate's conduction edge less the Fermi level.", "hole_barrier_eV": "The Fermi level less the substrate's valence edge.", "work_of_separation_J_per_m2": "The energy to part the interface into two relaxed slabs, with the film still strained.", "shortest_distance_across_A": "The shortest distance between an atom of the substrate and one of the film.", "interface_dipole_eV": "How far joining raises the film's levels against the substrate's, from where a common vacuum level puts them."}, "search": ["the learned potential PET-MAD, with D3's dispersion, relaxed 32 placings of 3 pairs of endings, and has a work of separation of 1.93 J/m² for this one", "BiNbO₄ ends, before relaxing and in one cell of its face, in O₂, NbO₂ at 0.3 Å, Bi₂ at 1.0 Å, NbO₂ at 1.6 Å", "Ru₅Si₃ ends, before relaxing and in one cell of its face, in RuSi, RuSi at 1.2 Å, Ru at 2.2 Å, Ru at 2.7 Å"], "other_endings": ["in the same DFT with Ru₅Si₃ ending in RuSi, Ru at 1.2 Å, Ru at 1.6 Å, RuSi at 2.6 Å, which ranks 0.36 J/m² behind: electron barrier 0.65 eV, hole barrier 3.49 eV, dipole +1.12 eV and work of separation 1.53 J/m², with a bare work function of 4.86 eV for Ru₅Si₃ and Si–O nearest across (its joined cell's furthest atom, of O, moved 0.69 Å; less sure, for a rearranged bare slab and the start of a reaction or of mixing)", "in the same DFT with Ru₅Si₃ ending in RuSi, RuSi at 1.3 Å, RuSi at 2.5 Å, which ranks 0.54 J/m² behind: electron barrier 0.98 eV, hole barrier 3.16 eV, dipole +0.61 eV and work of separation 1.51 J/m², with a bare work function of 4.67 eV for Ru₅Si₃ and Si–O nearest across (its joined cell's furthest atom, of O, moved 0.82 Å; less sure, for a rearranged bare slab and the start of a reaction or of mixing)"], "bonding": "shortest distance across 1.66 Å (Si–O, the film's atom first); contacts within 1.17 times their covalent radii and 0.7 Å of both atoms' shortest: Si–O 3.4 per nm² at 1.66–1.71 Å, Ru–O 5.2 per nm² at 2.07–2.33 Å, Ru–Bi 3.4 per nm² at 2.72–2.77 Å", "structure": {"cell_A": [[4.98, 0.0, 0.0], [0.0, 11.672, 0.0], [0.0, 0.0, 48.0]], "symbols": "O O O O Nb Bi Bi Nb O O O O O O O O Nb Bi Bi Nb O O O O O O O O Nb Bi Bi Nb O O O O O O O O Nb Bi Bi Nb O O O O O O O O Nb Bi Bi Nb O O O O O O O O Nb Bi Bi Nb O O O O O O O O Nb Bi Bi Nb O O O O Ru Si Ru Ru Si Ru Ru Si Ru Si Ru Ru Si Ru Ru Si Ru Si Ru Ru Si Ru Ru Si Ru Si Ru Ru Si Ru Ru Si Ru Si Ru Ru Si Ru Ru Si Ru Si Ru Ru Si Ru Ru Si Ru Si Ru Ru Si Ru Ru Si Ru Si Ru Ru Si Ru Ru Si Ru Si Ru Ru Si Ru Ru Si", "substrate_atoms": 84, "positions_from_the_learned_potential_A": [[4.59, 1.91, 6.81], [2.99, 4.32, 6.58], [4.84, 7.67, 7.4], [2.46, 9.2, 6.99], [3.68, 3.26, 7.79], [0.84, 0.42, 7.64], [1.26, 6.07, 7.38], [3.58, 8.79, 8.26], [0.2, 4.34, 8.49], [2.26, 2.03, 8.4], [4.41, 10.63, 8.58], [2.59, 6.93, 8.78], [0.12, 1.4, 9.5], [2.66, 4.23, 9.49], [4.81, 8.13, 10.08], [2.44, 9.41, 9.91], [1.33, 2.95, 10.09], [3.81, 11.59, 10.56], [3.64, 5.93, 10.51], [1.2, 8.73, 11.14], [0.06, 3.66, 11.22], [2.43, 2.1, 11.28], [0.45, 10.56, 11.49], [2.01, 6.95, 11.51], [4.56, 1.15, 12.47], [2.91, 4.68, 12.47], [0.02, 8.08, 12.8], [2.47, 9.42, 12.8], [3.73, 2.92, 12.86], [1.12, 0.0, 13.42], [1.37, 5.84, 13.42], [3.73, 8.75, 13.98], [0.02, 3.59, 14.04], [2.47, 2.25, 14.04], [4.56, 10.52, 14.37], [2.91, 6.99, 14.37], [0.42, 1.15, 15.31], [2.07, 4.68, 15.31], [4.96, 8.08, 15.64], [2.51, 9.42, 15.64], [1.24, 2.92, 15.7], [3.86, 0.0, 16.26], [3.61, 5.84, 16.26], [1.24, 8.75, 16.82], [4.96, 3.59, 16.88], [2.51, 2.25, 16.88], [0.42, 10.52, 17.21], [2.07, 6.99, 17.21], [4.56, 1.15, 18.15], [2.91, 4.68, 18.15], [0.02, 8.08, 18.48], [2.47, 9.42, 18.48], [3.73, 2.92, 18.54], [1.12, 0.0, 19.1], [1.37, 5.84, 19.1], [3.73, 8.75, 19.66], [0.02, 3.59, 19.72], [2.47, 2.25, 19.72], [4.56, 10.52, 20.05], [2.91, 6.99, 20.05], [0.4, 1.15, 20.98], [2.04, 4.69, 21.06], [4.98, 8.08, 21.32], [2.52, 9.47, 21.32], [1.21, 2.94, 21.32], [3.86, 11.65, 21.92], [3.6, 5.9, 22.03], [1.27, 8.72, 22.47], [4.93, 3.45, 22.59], [2.4, 2.17, 22.6], [0.45, 10.55, 22.89], [2.2, 7.16, 22.93], [4.41, 1.1, 23.91], [3.04, 4.74, 23.84], [4.93, 8.05, 24.14], [2.42, 9.57, 24.26], [3.58, 2.98, 24.04], [1.17, 0.13, 24.6], [0.77, 5.24, 25.59], [3.79, 8.89, 25.26], [4.52, 3.28, 25.68], [2.08, 2.45, 25.28], [4.77, 10.49, 25.64], [2.99, 7.38, 26.26], [4.26, 0.9, 41.42], [1.89, 0.9, 41.27], [0.51, 10.63, 40.51], [2.99, 10.63, 39.99], [4.02, 0.9, 39.01], [1.46, 0.9, 38.83], [4.79, 10.63, 37.75], [2.29, 10.63, 37.69], [3.1, 0.9, 36.59], [0.49, 0.9, 36.32], [1.54, 10.63, 35.41], [4.03, 10.63, 34.93], [2.98, 0.91, 34.02], [0.61, 0.9, 33.74], [2.32, 10.59, 32.62], [4.78, 10.61, 32.62], [3.94, 0.95, 31.55], [1.6, 0.96, 31.3], [0.5, 10.84, 30.3], [2.95, 10.66, 29.94], [4.22, 0.94, 29.07], [1.68, 1.02, 28.41], [4.49, 10.67, 27.67], [2.05, 10.49, 27.75], [4.26, 4.79, 41.42], [1.89, 4.79, 41.27], [0.51, 2.85, 40.51], [2.99, 2.85, 39.99], [4.02, 4.8, 39.01], [1.46, 4.79, 38.83], [4.79, 2.85, 37.75], [2.29, 2.85, 37.69], [3.1, 4.79, 36.59], [0.49, 4.79, 36.32], [1.54, 2.85, 35.41], [4.03, 2.85, 34.93], [2.98, 4.8, 34.02], [0.61, 4.79, 33.74], [2.27, 2.84, 32.68], [4.79, 2.86, 32.64], [3.92, 4.78, 31.55], [1.59, 4.74, 31.37], [0.53, 2.87, 30.28], [2.95, 2.86, 29.97], [4.21, 4.75, 29.05], [1.73, 4.69, 28.15], [4.39, 2.86, 27.7], [1.97, 2.71, 26.92], [4.26, 8.69, 41.42], [1.89, 8.68, 41.27], [0.51, 6.74, 40.51], [2.99, 6.74, 39.99], [4.02, 8.69, 39.01], [1.46, 8.68, 38.83], [4.79, 6.74, 37.75], [2.29, 6.74, 37.69], [3.1, 8.68, 36.59], [0.49, 8.68, 36.32], [1.54, 6.74, 35.41], [4.03, 6.74, 34.93], [2.98, 8.69, 34.02], [0.61, 8.68, 33.74], [2.32, 6.8, 32.59], [4.8, 6.75, 32.62], [4.15, 8.65, 31.31], [1.67, 8.69, 31.25], [0.52, 6.47, 30.25], [2.96, 6.73, 29.82], [3.77, 8.71, 28.81], [1.15, 8.68, 28.92], [4.63, 6.63, 27.62], [2.0, 6.97, 27.59]], "relaxed_positions_A": [[4.59, 1.91, 6.81], [2.99, 4.32, 6.58], [4.84, 7.67, 7.4], [2.46, 9.2, 6.99], [3.68, 3.26, 7.79], [0.84, 0.42, 7.64], [1.26, 6.07, 7.38], [3.58, 8.79, 8.26], [0.2, 4.34, 8.49], [2.26, 2.03, 8.4], [4.41, 10.63, 8.58], [2.59, 6.93, 8.78], [0.12, 1.4, 9.5], [2.66, 4.23, 9.49], [4.81, 8.13, 10.08], [2.44, 9.41, 9.91], [1.33, 2.95, 10.09], [3.81, 11.59, 10.56], [3.64, 5.93, 10.51], [1.2, 8.73, 11.14], [0.06, 3.66, 11.22], [2.43, 2.1, 11.28], [0.45, 10.56, 11.49], [2.01, 6.95, 11.51], [4.56, 1.15, 12.47], [2.91, 4.68, 12.47], [0.02, 8.08, 12.8], [2.47, 9.42, 12.8], [3.73, 2.92, 12.86], [1.12, 0.0, 13.42], [1.37, 5.84, 13.42], [3.73, 8.75, 13.98], [0.02, 3.59, 14.04], [2.47, 2.25, 14.04], [4.56, 10.52, 14.37], [2.91, 6.99, 14.37], [0.42, 1.15, 15.31], [2.07, 4.68, 15.31], [4.96, 8.08, 15.64], [2.51, 9.42, 15.64], [1.24, 2.92, 15.7], [3.86, 0.0, 16.26], [3.61, 5.84, 16.26], [1.24, 8.75, 16.82], [4.96, 3.59, 16.88], [2.51, 2.25, 16.88], [0.42, 10.52, 17.21], [2.07, 6.99, 17.21], [4.56, 1.15, 18.15], [2.91, 4.68, 18.15], [0.02, 8.08, 18.48], [2.47, 9.42, 18.48], [3.73, 2.92, 18.54], [1.12, 0.0, 19.1], [1.37, 5.84, 19.1], [3.73, 8.75, 19.66], [0.02, 3.59, 19.72], [2.47, 2.25, 19.72], [4.56, 10.52, 20.05], [2.91, 6.99, 20.05], [0.4, 1.15, 20.96], [2.05, 4.69, 21.05], [4.99, 8.08, 21.3], [2.53, 9.47, 21.31], [1.22, 2.93, 21.33], [3.86, 11.65, 21.93], [3.61, 5.88, 22.04], [1.29, 8.71, 22.48], [4.92, 3.44, 22.58], [2.41, 2.18, 22.6], [0.45, 10.55, 22.89], [2.22, 7.15, 22.92], [4.42, 1.09, 23.9], [3.08, 4.74, 23.85], [4.95, 8.05, 24.13], [2.43, 9.57, 24.24], [3.6, 2.97, 24.07], [1.17, 0.1, 24.63], [0.78, 5.27, 25.59], [3.8, 8.88, 25.24], [4.51, 3.26, 25.69], [2.07, 2.46, 25.27], [4.73, 10.49, 25.64], [2.95, 7.39, 26.23], [4.23, 0.89, 41.44], [1.85, 0.89, 41.28], [0.48, 10.62, 40.52], [2.95, 10.62, 40.01], [3.98, 0.9, 39.02], [1.42, 0.89, 38.84], [4.75, 10.62, 37.76], [2.25, 10.62, 37.71], [3.07, 0.89, 36.61], [0.45, 0.89, 36.34], [1.5, 10.62, 35.43], [3.99, 10.62, 34.95], [2.94, 0.9, 34.04], [0.58, 0.89, 33.76], [2.29, 10.56, 32.65], [4.76, 10.6, 32.64], [3.88, 0.92, 31.57], [1.51, 0.93, 31.39], [0.46, 10.84, 30.29], [2.91, 10.65, 29.98], [4.18, 0.94, 29.07], [1.67, 1.02, 28.39], [4.47, 10.67, 27.7], [2.03, 10.48, 27.77], [4.23, 4.79, 41.44], [1.85, 4.79, 41.28], [0.48, 2.84, 40.52], [2.95, 2.84, 40.01], [3.98, 4.79, 39.02], [1.42, 4.78, 38.84], [4.75, 2.84, 37.76], [2.25, 2.84, 37.71], [3.07, 4.78, 36.61], [0.45, 4.78, 36.34], [1.5, 2.84, 35.43], [3.99, 2.84, 34.95], [2.94, 4.79, 34.04], [0.58, 4.78, 33.76], [2.26, 2.84, 32.7], [4.75, 2.85, 32.65], [3.89, 4.78, 31.56], [1.54, 4.74, 31.38], [0.52, 2.83, 30.32], [2.92, 2.82, 30.0], [4.17, 4.72, 29.1], [1.72, 4.69, 28.14], [4.39, 2.86, 27.72], [1.96, 2.71, 26.9], [4.23, 8.68, 41.44], [1.85, 8.68, 41.28], [0.48, 6.73, 40.52], [2.95, 6.73, 40.01], [3.98, 8.68, 39.02], [1.42, 8.68, 38.84], [4.75, 6.73, 37.76], [2.25, 6.73, 37.71], [3.07, 8.67, 36.61], [0.45, 8.68, 36.34], [1.5, 6.73, 35.43], [3.99, 6.73, 34.95], [2.94, 8.68, 34.04], [0.58, 8.67, 33.76], [2.29, 6.79, 32.61], [4.77, 6.74, 32.64], [4.13, 8.65, 31.3], [1.62, 8.68, 31.24], [0.5, 6.47, 30.24], [2.92, 6.72, 29.86], [3.72, 8.71, 28.82], [1.12, 8.67, 28.9], [4.6, 6.58, 27.67], [1.99, 6.99, 27.58]], "largest_force_eV_per_A": 0.032}, "notes_on_the_results": {"known_limit": "Against measurements of liquid metals on crystals with a gap, this method's works of separation did worse than predicting no change. They are those of ideal, clean faces, and can be many times the measured ones, above all on diamond, SiC and nitrides. BiNbO₄'s gap here, which adds spin–orbit shifts from r²SCAN in VASP to HSE06's edges at a set of k-points, is probably wider than HSE06's own. ", "warnings": ["The crystals have begun to react or mix, and the values include that. These atoms have lost at least half of their shortest bonds to their own crystal, and are bonded to the other: 1 Bi of BiNbO₄ (from O to Ru) and 1 O of BiNbO₄ (from Bi to Si).", "Alone, the slab of BiNbO₄ has rearranged, moving an atom of Bi by 1.3 Å. Its bare levels are that slab's, and the work is measured against it."]}, "run_times": ["structure search with the learned potential PET-MAD and D3 (156 atoms): 335 s on 16 vCPUs (Intel Xeon).", "r²SCAN+rVV10 potentials and edges of a bulk crystal in our DFT code (24 atoms): 6 s on 16 vCPUs (AMD EPYC).", "HSE06 band edges of a bulk crystal in our DFT code (24 atoms): 8 s on 60 vCPUs (AMD EPYC).", "r²SCAN+rVV10 relaxation of a slab in our DFT code, 7 runs (72 to 156 atoms): 84 to 1,031 s each on 16 vCPUs (AMD EPYC, Intel Xeon).", "r²SCAN+rVV10 single point of a slab in our DFT code, 3 runs (156 atoms): 264 to 362 s each on 60 vCPUs (Intel Xeon).", "r²SCAN+rVV10 single point of a slab in our DFT code, 4 runs (72 to 84 atoms): 99 to 164 s each on 16 vCPUs (AMD EPYC)."]}